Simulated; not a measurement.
{"series": "Selective deposition: Hf(MeCp)₂Me(OMe) [methoxo(methyl)bis(methylcyclopentadienyl)hafnium] on a layer of pyridine on each surface", "what_changes": "the surface", "about": "These values are gathered from the members' own records, and the series may have further members that aren't given here. A pair of members is compared in the methods that have both. The methods disagree on it if two put it in opposite orders, each by more than any stated margin, and it's otherwise too close to tell if one is within that margin. Signs are counted likewise. A percentage is null where the mean size is within the margin. Agreement between methods doesn't show that they're right.", "quantities": [{"quantity": "the whole precursor's adsorption energy on the full layer, in eV", "methods_and_checks": ["Plane-wave PAW DFT on slabs in the DFT code. Learned potentials proposed the structures, r²SCAN+rVV10 converged them, and any other method is a single point on those. Energies have no zero-point terms. Each member has the fastest of its searched reactions, by transition-state theory at 250 °C and 10 Pa, so the sort can change along the series. A product can fall back until its by-product leaves, or until a further step uses it up, which is assumed to take a second. An H atom that splits off an arriving molecule on a metal is assumed not to return. The layer is one packing in a small periodic cell, on an ideal slab, and a missing molecule repeats in every cell. A real layer has a range of gaps, and boundaries and dirt, and can spread aside to make room. A co-reactant can also change it, as by hydrolysing a silane's remaining ligands. So these numbers don't say whether a real film grows. No barrier in a layer has been checked against a measurement. Forty cases on layers were searched again, from another seed and with twice the effort. In r²SCAN+rVV10, 76 bound states moved by 0.06 eV on average (5% of the binding), and three were lower by 0.2 to 0.9 eV. 126 reactions' tops moved by 0.15 eV (13% of their mean distance from the gas's level): 12 were lower by 0.2 to 1.3 eV, and 14 higher by 0.2 to 1.0. So the fastest rate at 250 °C moved over a hundredfold on 17 of 75 faces. Both searches share their potentials and their rules for sites, and can miss the same path. These are calculated steps on ideal slabs, and no forecast of whether or where a film grows, even where the methods agree. A rule that we built on such steps called 22 of 50 published cases of selective deposition rightly (44%), where always saying “no selectivity” gets 25."], "members": [{"member": "bare Ru(0001)", "r²SCAN+rVV10": -0.67, "rev-vdW-DF2": -0.56, "optB88-vdW": -0.84}, {"member": "bare W(110)", "r²SCAN+rVV10": -0.71, "rev-vdW-DF2": -0.6, "optB88-vdW": -0.88}]}, {"quantity": "the energy of the fastest reaction's top on the full layer, from the reactants, in eV", "methods_and_checks": ["Plane-wave PAW DFT on slabs in the DFT code. Learned potentials proposed the structures, r²SCAN+rVV10 converged them, and any other method is a single point on those. Energies have no zero-point terms. Each member has the fastest of its searched reactions, by transition-state theory at 250 °C and 10 Pa, so the sort can change along the series. A product can fall back until its by-product leaves, or until a further step uses it up, which is assumed to take a second. An H atom that splits off an arriving molecule on a metal is assumed not to return. The layer is one packing in a small periodic cell, on an ideal slab, and a missing molecule repeats in every cell. A real layer has a range of gaps, and boundaries and dirt, and can spread aside to make room. A co-reactant can also change it, as by hydrolysing a silane's remaining ligands. So these numbers don't say whether a real film grows. No barrier in a layer has been checked against a measurement. Forty cases on layers were searched again, from another seed and with twice the effort. In r²SCAN+rVV10, 76 bound states moved by 0.06 eV on average (5% of the binding), and three were lower by 0.2 to 0.9 eV. 126 reactions' tops moved by 0.15 eV (13% of their mean distance from the gas's level): 12 were lower by 0.2 to 1.3 eV, and 14 higher by 0.2 to 1.0. So the fastest rate at 250 °C moved over a hundredfold on 17 of 75 faces. Both searches share their potentials and their rules for sites, and can miss the same path. These are calculated steps on ideal slabs, and no forecast of whether or where a film grows, even where the methods agree. A rule that we built on such steps called 22 of 50 published cases of selective deposition rightly (44%), where always saying “no selectivity” gets 25."], "members": [{"member": "bare Ru(0001)", "note": "Hf(MeCp)₂Me(OMe) → C₁₄H₁₉HfO* + H*, by C–H scission. Its top is a constrained structure, and no saddle.", "r²SCAN+rVV10": 3.73, "rev-vdW-DF2": 3.95, "optB88-vdW": 3.7}, {"member": "bare W(110)", "note": "Hf(MeCp)₂Me(OMe) → C₁₄H₁₉HfO* + H*, by C–H scission. Its product has a HfC₁₄H₁₉O with no bond to the face or the layer. Whether that would stay wasn't calculated. Somewhere on its path inhibitors have moved across the face, with no barrier calculated for that.", "r²SCAN+rVV10": 2.05, "rev-vdW-DF2": 2.16, "optB88-vdW": 1.85}]}, {"quantity": "the whole precursor's adsorption energy on the layer with one molecule missing, in eV", "methods_and_checks": ["Plane-wave PAW DFT on slabs in the DFT code. Learned potentials proposed the structures, r²SCAN+rVV10 converged them, and any other method is a single point on those. Energies have no zero-point terms. Each member has the fastest of its searched reactions, by transition-state theory at 250 °C and 10 Pa, so the sort can change along the series. A product can fall back until its by-product leaves, or until a further step uses it up, which is assumed to take a second. An H atom that splits off an arriving molecule on a metal is assumed not to return. The layer is one packing in a small periodic cell, on an ideal slab, and a missing molecule repeats in every cell. A real layer has a range of gaps, and boundaries and dirt, and can spread aside to make room. A co-reactant can also change it, as by hydrolysing a silane's remaining ligands. So these numbers don't say whether a real film grows. No barrier in a layer has been checked against a measurement. Forty cases on layers were searched again, from another seed and with twice the effort. In r²SCAN+rVV10, 76 bound states moved by 0.06 eV on average (5% of the binding), and three were lower by 0.2 to 0.9 eV. 126 reactions' tops moved by 0.15 eV (13% of their mean distance from the gas's level): 12 were lower by 0.2 to 1.3 eV, and 14 higher by 0.2 to 1.0. So the fastest rate at 250 °C moved over a hundredfold on 17 of 75 faces. Both searches share their potentials and their rules for sites, and can miss the same path. These are calculated steps on ideal slabs, and no forecast of whether or where a film grows, even where the methods agree. A rule that we built on such steps called 22 of 50 published cases of selective deposition rightly (44%), where always saying “no selectivity” gets 25."], "members": [{"member": "bare Ru(0001)", "r²SCAN+rVV10": -0.74, "rev-vdW-DF2": -0.61, "optB88-vdW": -0.86}, {"member": "bare W(110)", "r²SCAN+rVV10": -1.02, "rev-vdW-DF2": -0.87, "optB88-vdW": -1.07}]}, {"quantity": "the energy of the fastest reaction's top on the layer with one molecule missing, from the reactants, in eV", "methods_and_checks": ["Plane-wave PAW DFT on slabs in the DFT code. Learned potentials proposed the structures, r²SCAN+rVV10 converged them, and any other method is a single point on those. Energies have no zero-point terms. Each member has the fastest of its searched reactions, by transition-state theory at 250 °C and 10 Pa, so the sort can change along the series. A product can fall back until its by-product leaves, or until a further step uses it up, which is assumed to take a second. An H atom that splits off an arriving molecule on a metal is assumed not to return. The layer is one packing in a small periodic cell, on an ideal slab, and a missing molecule repeats in every cell. A real layer has a range of gaps, and boundaries and dirt, and can spread aside to make room. A co-reactant can also change it, as by hydrolysing a silane's remaining ligands. So these numbers don't say whether a real film grows. No barrier in a layer has been checked against a measurement. Forty cases on layers were searched again, from another seed and with twice the effort. In r²SCAN+rVV10, 76 bound states moved by 0.06 eV on average (5% of the binding), and three were lower by 0.2 to 0.9 eV. 126 reactions' tops moved by 0.15 eV (13% of their mean distance from the gas's level): 12 were lower by 0.2 to 1.3 eV, and 14 higher by 0.2 to 1.0. So the fastest rate at 250 °C moved over a hundredfold on 17 of 75 faces. Both searches share their potentials and their rules for sites, and can miss the same path. These are calculated steps on ideal slabs, and no forecast of whether or where a film grows, even where the methods agree. A rule that we built on such steps called 22 of 50 published cases of selective deposition rightly (44%), where always saying “no selectivity” gets 25."], "members": [{"member": "bare Ru(0001)", "note": "Hf(MeCp)₂Me(OMe) → C₁₄H₁₉HfO* + H*, by C–H scission, where the product has changes beyond this equation (1 C–C bond formed with an inhibitor's C). The single point of the reaction's top lies 0.09 eV below the run that made its structure, so the two are probably in different electronic states. Somewhere on its path other bonds changed too, or an inhibitor was pushed up.", "r²SCAN+rVV10": 1.4, "rev-vdW-DF2": 1.58, "optB88-vdW": 1.36}, {"member": "bare W(110)", "note": "Hf(MeCp)₂Me(OMe) → C₁₄H₁₉HfO* + H*, by C–H scission. Its product has a HfC₁₄H₁₉O with no bond to the face or the layer. Whether that would stay wasn't calculated.", "r²SCAN+rVV10": 0.49, "rev-vdW-DF2": 0.76, "optB88-vdW": 0.66}]}]}